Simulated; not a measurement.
{"material": "amorphous Si₂₀Ge₁₈Sb₆S₅₆", "family": "chalcogenide glasses", "design": {"Ge": 18, "As": 0, "Sb": 6, "Si": 20, "Ga": 0, "chalcogens": {"S": 100}}, "nominal_atomic_percent": {"Si": 20, "Ge": 18, "Sb": 6, "S": 56.0}, "method": "One small cell of this glass, which a learned potential quenched from the melt. r²SCAN-D3 in the DFT code relaxed the atoms without spin, in a cell whose volume the potential had set, and HSE06 was run on the result. A gap lies between a cell's highest filled and lowest empty levels at Γ. The gap without tail states leaves about four orbitals per hundred atoms out of each band. The formation energy is from the elements' crystals, with no correction. The quench is many orders of magnitude faster than any real melt's, and the glass has no hydrogen or pores, so a deposited film may be denser or lighter. This composition may crystallise or unmix when it is really melted. In tests r²SCAN-D3 lowered the potential's resting cells by 20 to 75 meV/atom, so the potential's structures are approximate.", "check_against_measurements": "None of these values has been checked against measurements.", "atoms_in_the_cell": {"Ge": 15, "S": 45, "Sb": 4, "Si": 16}, "shows_crystalline_order": false, "formation_energy_ev_per_atom": -0.397, "r2scan_gap_ev": 0.531, "r2scan_gap_without_tail_states_ev": 1.52, "hse06_gap_ev": 0.912, "hse06_gap_without_tail_states_ev": 1.958, "relaxation": {"converged": true, "steps": 13, "energy_change_ev": -1.492, "largest_force_left_ev_per_angstrom": 0.05}, "structure_from_the_learned_potential": {"cubic_cell_side_angstrom": 13.359, "positions_angstrom": {"Ge": [[10.196, 12.278, 7.702], [2.74, 8.842, 2.318], [10.177, 9.593, 10.779], [8.701, 10.951, 9.33], [1.504, 6.344, 13.146], [6.725, 12.42, 9.921], [12.249, 10.93, 11.182], [8.137, 2.346, 6.422], [8.539, 3.449, 11.205], [2.507, 3.355, 1.687], [7.864, 3.303, 0.324], [10.037, 1.735, 10.154], [2.135, 6.867, 8.96], [10.419, 7.478, 9.524], [9.004, 6.469, 12.977]], "S": [[1.521, 3.498, 12.883], [12.696, 4.712, 6.597], [0.063, 11.115, 6.704], [1.661, 0.457, 4.986], [3.476, 13.14, 12.952], [12.373, 6.373, 9.854], [6.843, 5.604, 0.206], [9.772, 12.486, 0.904], [11.804, 2.927, 9.328], [1.486, 8.931, 0.242], [12.742, 6.363, 1.096], [8.964, 0.9, 8.242], [7.2, 4.534, 3.607], [4.238, 7.677, 8.155], [0.591, 8.494, 3.446], [2.32, 4.594, 8.362], [0.895, 7.5, 7.072], [0.74, 10.143, 10.114], [4.621, 0.034, 2.993], [5.7, 4.388, 8.408], [2.041, 12.994, 8.46], [7.579, 9.181, 8.484], [4.892, 11.06, 10.508], [12.333, 12.491, 2.887], [12.003, 12.646, 9.562], [3.906, 2.313, 10.576], [10.209, 2.058, 2.967], [10.744, 7.623, 7.284], [2.699, 5.91, 1.856], [2.086, 11.444, 2.372], [9.304, 12.759, 4.56], [11.722, 1.605, 6.095], [6.96, 13.046, 12.138], [9.403, 6.798, 1.925], [4.197, 5.482, 5.356], [9.339, 4.183, 7.167], [11.377, 9.482, 1.102], [13.099, 12.156, 12.927], [6.983, 6.797, 6.36], [9.969, 4.187, 12.971], [4.115, 5.439, 11.377], [6.094, 7.541, 3.024], [3.466, 11.213, 5.642], [5.207, 10.66, 0.734], [4.595, 3.085, 0.66]], "Sb": [[6.557, 8.219, 10.488], [8.309, 9.225, 12.553], [8.323, 5.93, 10.074], [0.659, 5.899, 3.286]], "Si": [[3.557, 3.559, 12.27], [7.455, 6.122, 2.191], [11.729, 11.609, 1.055], [5.164, 11.962, 12.384], [11.245, 3.32, 7.331], [10.371, 13.29, 2.774], [3.005, 12.498, 4.026], [0.395, 11.675, 8.725], [1.827, 12.296, 6.47], [12.508, 6.535, 7.726], [13.181, 8.442, 1.437], [6.096, 6.083, 4.572], [9.898, 1.429, 4.992], [3.875, 12.168, 1.421], [3.94, 4.21, 9.617], [5.162, 6.077, 7.178]]}}, "structure_relaxed_by_dft": {"cubic_cell_side_angstrom": 13.359, "positions_angstrom": {"Ge": [[10.13, 12.2, 7.601], [3.049, 9.074, 2.176], [9.894, 9.665, 10.765], [8.548, 11.111, 9.316], [1.621, 5.958, 13.047], [6.525, 12.632, 9.781], [12.046, 10.889, 11.047], [8.006, 2.306, 6.46], [8.525, 3.475, 10.907], [2.781, 3.394, 1.935], [7.835, 3.26, 13.338], [10.103, 1.646, 10.113], [2.033, 7.031, 9.058], [10.334, 7.535, 9.437], [8.839, 6.39, 12.785]], "S": [[1.545, 3.428, 13.196], [12.643, 4.84, 6.491], [0.137, 11.105, 6.537], [1.808, 0.549, 5.105], [3.494, 13.064, 12.94], [12.256, 6.384, 9.762], [6.765, 5.564, 0.137], [9.775, 12.349, 0.92], [11.843, 2.864, 9.19], [1.617, 8.991, 0.288], [12.855, 6.412, 1.563], [8.873, 0.82, 8.254], [6.989, 4.357, 3.514], [4.176, 7.692, 8.149], [0.977, 8.6, 3.586], [1.998, 4.641, 8.621], [0.902, 7.592, 7.06], [0.47, 9.959, 9.985], [4.698, 0.23, 3.046], [5.461, 4.383, 8.493], [2.012, 12.837, 8.565], [7.456, 9.237, 8.611], [5.005, 10.859, 10.658], [12.48, 12.772, 2.685], [11.895, 12.54, 9.38], [3.814, 2.289, 10.618], [10.061, 2.068, 2.872], [10.708, 7.823, 7.242], [2.993, 5.964, 1.774], [2.274, 11.539, 2.485], [9.437, 12.702, 4.488], [11.702, 1.669, 5.941], [6.964, 13.179, 12.09], [9.447, 6.425, 1.855], [4.072, 5.456, 5.304], [9.32, 4.13, 6.995], [11.559, 9.509, 1.415], [13.008, 12.072, 12.727], [6.923, 6.551, 6.378], [9.943, 4.193, 12.69], [3.903, 5.392, 11.591], [6.224, 7.474, 3.076], [3.636, 11.291, 5.747], [5.429, 10.83, 0.923], [4.684, 2.929, 0.711]], "Sb": [[6.44, 8.297, 10.65], [8.377, 9.088, 12.791], [8.25, 6.011, 10.09], [1.133, 6.099, 3.457]], "Si": [[3.556, 3.413, 12.378], [7.46, 5.96, 2.155], [11.789, 11.656, 1.031], [5.314, 11.964, 12.401], [11.259, 3.344, 7.224], [10.387, 13.349, 2.719], [3.186, 12.621, 4.171], [0.291, 11.547, 8.611], [1.89, 12.301, 6.529], [12.462, 6.646, 7.633], [0.034, 8.497, 1.6], [6.024, 5.952, 4.558], [9.778, 1.463, 4.972], [4.012, 12.315, 1.452], [3.702, 4.227, 9.673], [5.011, 6.059, 7.191]]}}, "run_times": ["a learned potential's quench at 0.5 K/ps in LAMMPS, 4 melts to a run, 4 runs (400 atoms): 6,629 to 8,126 s each on 4 vCPUs (AMD EPYC).", "a learned potential's quench of 6 small cells in LAMMPS (78 atoms): 261 s on 4 vCPUs (AMD EPYC).", "r²SCAN-D3 relaxation, 6 runs (78 to 81 atoms): 116 to 232 s each on 16 vCPUs (Intel Xeon).", "r²SCAN-D3 single point, 6 runs (78 to 81 atoms): 8 to 15 s each on 16 vCPUs (Intel Xeon).", "HSE06 single point, 6 runs (78 to 81 atoms): 22 to 62 s each on 16 vCPUs (Intel Xeon)."]}